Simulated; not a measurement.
{"material": "R3m InSe(0001) on R-3m Bi₂Te₃(0001)", "family": "junctions of semiconductors and insulators", "design": {"substrate": "Bi2Te3", "film": "InSe R3m", "fit": 1}, "method": "One abrupt interface between two stoichiometric slabs in vacuum, at 0 K, with the film strained to the substrate. Indices are on the axes of each space group's standard setting. Each crystal was relaxed beforehand in r²SCAN+rVV10 in VASP. The learned potential PET-MAD ranked its faces and endings, and with D3 chose the arrangement, and but for magnetic metals and some other magnets set the film's thinning and inner displacements and each slab's far face, which DFT holds as they are. r²SCAN+rVV10 in our DFT code (PAW, 480 eV, dipole correction) relaxed up to 6 Å on each side of the interface, and the same atoms of each slab alone, for up to three pairs of endings. The values are those of the pair with the highest work of separation less the cost of its two cuts, which is the potential's less what the bare slabs gain in DFT. Band edges are those of the unstrained bulk crystals in HSE06, plus any spin–orbit shift, lined up by the atoms' potentials in each slab's middle, and followed to the interface along any field there. The spin–orbit shifts of Bi₂Te₃ are HSE06's own, on that build. They're how far the whole zone's edges move, against the mean potential, when the coupling is turned on. The spin–orbit shifts of InSe are from r²SCAN in VASP.", "check_against_measurements": {"summary": "The valence offsets were compared with published measurements on 103 pairs, whatever face was measured, and the conduction offsets on 40, many of them derived from measured gaps. They were 0.91 and 0.93 eV off (root mean square). Half of the valence offsets were within 0.38 eV, but 19 missed by over 1 eV, and the worst by 3.9 eV. Sorted afterwards, those with a face that is said to be made neutral by a partly filled plane, or with a warning of a field, did no better than predicting no change, and those with a gap of over 6 eV were about 1.2 eV off. The work and the dipole are unchecked. About a fifth of the library was added after this comparison: most of its magnets, ordered alloys and semimetals, every crystal of over 24 atoms, and those with Pr, Nd or a noble gas.", "properties": {"valence offset": {"bar": "missed, with a mean error in a change of 0.92 eV, against a bar of 0.35 and 1.76 for predicting no change", "least_change_taken_as_resolved": "0.95 eV"}, "conduction offset": {"bar": "missed, with a mean error in a change of 0.70 eV, against a bar of 0.35 and 1.42 for predicting no change", "least_change_taken_as_resolved": "0.95 eV"}}}, "known_limit": "Our DFT code often warns that a k-mesh, which is shifted off Γ, lacks the crystal's symmetry. For 107 bulk crystals with that warning, the HSE06 gaps were within 0.1 eV of VASP's. Its effect on the slabs is untested.", "warnings": ["Nothing tests how far the two crystals would react in time, or whether this interface could be grown. Other faces, endings or oxygen contents can give very different values."], "caution": "Some of these results are doubtful; see the notes after them.", "substrate": {"formula": "Bi2Te3", "space_group": "R-3m", "lattice_lengths_A": [4.393, 4.393, 31.582], "face": "(0001)", "cells_in_the_ending": 1, "outer_planes_before_relaxing": "Te, Bi at 1.7 Å", "on_the_relaxed_bare_face": "each element's outermost atom lies at a depth of 0.0 Å for Te and 1.7 Å for Bi", "hse06_gap_eV": 0.08, "r2scan_rvv10_gap_without_spin_orbit_coupling_eV": 0.72, "spin_orbit_coupling_included": true, "bare_ionisation_energy_eV": 5.3, "bare_electron_affinity_eV": 5.21}, "film": {"formula": "InSe", "space_group": "R3m", "lattice_lengths_A": [4.022, 4.022, 25.297], "face": "(0001)", "cells_in_the_ending": 1, "outer_planes_before_relaxing": "Se, In at 1.3 Å", "on_the_relaxed_bare_face": "each element's outermost atom lies at a depth of 0.0 Å for Se and 1.3 Å for In", "note": "The lattice lengths are the unstrained crystal's, and the bare levels the strained film's.", "hse06_gap_eV": 1.12, "r2scan_rvv10_gap_without_spin_orbit_coupling_eV": 0.8, "spin_orbit_coupling_included": true, "bare_ionisation_energy_eV": 5.61, "bare_electron_affinity_eV": 4.48}, "fit": "9 cells of InSe(0001) on 7 of Bi₂Te₃(0001), with [11-20] along [41-50], in 117.0 Å² and 213 atoms; the film is strained by −3.7% and −3.7% in the plane and +2.5% along its normal", "values": {"valence_offset_eV": -0.3, "conduction_offset_eV": 0.74, "work_of_separation_J_per_m2": 0.22, "shortest_distance_across_A": 3.57, "interface_dipole_eV": 0.01, "alignment": "straddling (type I), with the lower conduction edge in Bi₂Te₃ and the higher valence edge in Bi₂Te₃"}, "standard_errors": {}, "definitions": {"valence_offset_eV": "The film's valence edge less the substrate's.", "conduction_offset_eV": "The film's conduction edge less the substrate's.", "work_of_separation_J_per_m2": "The energy to part the interface into two relaxed slabs, with the film still strained.", "shortest_distance_across_A": "The shortest distance between an atom of the substrate and one of the film.", "interface_dipole_eV": "How far joining raises the film's levels against the substrate's, from where a common vacuum level puts them."}, "search": ["the learned potential PET-MAD, with D3's dispersion, relaxed 32 placings, and has a work of separation of 0.23 J/m² for this one", "Bi₂Te₃ ends, before relaxing and in one cell of its face, in Te, Bi at 1.7 Å", "InSe ends, before relaxing and in one cell of its face, in Se, In at 1.3 Å"], "other_endings": [], "bonding": "shortest distance across 3.57 Å (Se–Te, the film's atom first); contacts within 1.17 times their covalent radii and 0.7 Å of both atoms' shortest: none", "structure": {"cell_A": [[-2.197, 11.414, 0.0], [-8.786, -7.609, 0.0], [0.0, 0.0, 69.12]], "symbols": "Te Bi Te Bi Te Te Bi Te Bi Te Te Bi Te Bi Te Te Bi Te Bi Te Te Bi Te Bi Te Te Bi Te Bi Te Te Bi Te Bi Te Te Bi Te Bi Te Te Bi Te Bi Te Te Bi Te Bi Te Te Bi Te Bi Te Te Bi Te Bi Te Te Bi Te Bi Te Te Bi Te Bi Te Te Bi Te Bi Te Te Bi Te Bi Te Te Bi Te Bi Te Te Bi Te Bi Te Te Bi Te Bi Te Te Bi Te Bi Te Te Bi Te Bi Te Se In In Se Se In In Se Se In In Se Se In In Se Se In In Se Se In In Se Se In In Se Se In In Se Se In In Se Se In In Se Se In In Se Se In In Se Se In In Se Se In In Se Se In In Se Se In In Se Se In In Se Se In In Se Se In In Se Se In In Se Se In In Se Se In In Se Se In In Se Se In In Se Se In In Se Se In In Se Se In In Se", "substrate_atoms": 105, "positions_from_the_learned_potential_A": [[-6.58, -3.8, 7.19], [-4.39, -2.53, 8.89], [-6.59, -1.26, 10.96], [-6.59, -3.8, 12.99], [-4.39, -2.54, 14.71], [-6.59, -1.27, 17.73], [-4.39, -0.0, 19.45], [-4.39, -2.54, 21.48], [-6.59, -1.27, 23.52], [-4.39, -0.0, 25.24], [-4.39, -2.54, 28.25], [-6.59, -1.27, 29.97], [-6.6, -3.81, 32.02], [-4.41, -2.52, 34.05], [-6.6, -1.26, 35.78], [-8.78, 0.0, 7.19], [-6.58, 1.27, 8.89], [-8.78, 2.54, 10.96], [-8.79, 0.0, 12.99], [-6.59, 1.27, 14.71], [-8.79, 2.54, 17.73], [-6.59, 3.8, 19.45], [-6.59, 1.27, 21.48], [-8.79, 2.54, 23.52], [-6.59, 3.8, 25.24], [-6.59, 1.27, 28.25], [-8.79, 2.54, 29.97], [-8.79, -0.01, 32.02], [-6.58, 1.26, 34.06], [-8.76, 2.52, 35.76], [-4.39, 0.0, 7.19], [-2.19, 1.27, 8.89], [-4.39, 2.54, 10.96], [-4.39, 0.0, 12.99], [-2.2, 1.27, 14.71], [-4.39, 2.54, 17.73], [-2.2, 3.8, 19.45], [-2.2, 1.27, 21.48], [-4.39, 2.54, 23.52], [-2.2, 3.8, 25.24], [-2.2, 1.27, 28.25], [-4.39, 2.54, 29.97], [-4.4, 0.0, 31.98], [-2.22, 1.25, 34.06], [-4.38, 2.54, 35.78], [-6.58, 3.81, 7.19], [-4.39, 5.08, 8.89], [-6.59, 6.34, 10.96], [-6.59, 3.8, 12.99], [-4.39, 5.07, 14.71], [-6.59, 6.34, 17.73], [-4.39, 7.61, 19.45], [-4.39, 5.07, 21.48], [-6.59, 6.34, 23.52], [-4.39, 7.61, 25.24], [-4.39, 5.07, 28.25], [-6.59, 6.34, 29.97], [-6.59, 3.81, 32.02], [-4.39, 5.07, 34.08], [-6.6, 6.38, 35.75], [-10.98, 3.81, 7.19], [-8.78, 5.08, 8.89], [-8.78, -5.07, 10.96], [-8.79, -7.61, 12.99], [-8.79, 5.07, 14.71], [-8.79, -5.07, 17.73], [-6.59, -3.8, 19.45], [-8.79, 5.07, 21.48], [-8.79, -5.07, 23.52], [-6.59, -3.8, 25.24], [-8.79, 5.07, 28.25], [-8.79, -5.07, 29.97], [-2.2, 11.41, 32.01], [-8.8, 5.07, 34.05], [-8.82, -5.1, 35.76], [-2.19, 3.81, 7.19], [-8.78, -2.53, 8.89], [-2.19, 6.34, 10.96], [-2.2, 3.8, 12.99], [-8.79, -2.54, 14.71], [-2.2, 6.34, 17.73], [-8.79, -0.0, 19.45], [-8.79, -2.54, 21.48], [-2.2, 6.34, 23.52], [-8.79, -0.0, 25.24], [-8.79, -2.54, 28.25], [-2.2, 6.34, 29.97], [-2.21, 3.81, 32.02], [-8.8, -2.54, 34.08], [-2.2, 6.34, 35.8], [-4.39, 7.61, 7.19], [-2.19, 8.88, 8.89], [-2.19, -1.26, 10.96], [-4.39, 7.61, 12.99], [-2.2, 8.88, 14.71], [-2.2, -1.27, 17.73], [-0.0, -0.0, 19.45], [-2.2, 8.88, 21.48], [-2.2, -1.27, 23.52], [-0.0, -0.0, 25.24], [-2.2, 8.88, 28.25], [-2.2, -1.27, 29.97], [-4.39, 7.61, 32.02], [-2.2, 8.86, 34.08], [-2.2, -1.27, 35.78], [-7.29, -2.39, 61.93], [-9.49, -2.81, 60.58], [-9.48, -2.8, 57.81], [-8.75, 5.23, 56.46], [-9.49, -2.81, 53.29], [-8.02, -4.5, 51.94], [-8.02, -4.5, 49.17], [-9.48, -2.8, 47.82], [-8.02, -4.5, 44.65], [-1.43, 2.69, 43.3], [-2.17, 6.48, 40.5], [-7.99, -4.48, 39.21], [-8.02, 1.42, 61.93], [-10.22, 1.0, 60.58], [-10.22, 1.0, 57.81], [-7.29, -2.38, 56.46], [-10.22, 1.0, 53.29], [-8.76, -0.69, 51.94], [-8.75, -0.69, 49.17], [-10.22, 1.0, 47.82], [-8.76, -0.69, 44.65], [-2.16, 6.49, 43.3], [-2.94, 10.29, 40.53], [-8.76, -0.69, 39.15], [-8.75, 5.22, 61.93], [-8.76, -6.61, 60.58], [-8.75, -6.61, 57.81], [-8.02, 1.42, 56.46], [-8.76, -6.61, 53.29], [-9.49, 3.11, 51.94], [-9.48, 3.11, 49.17], [-8.75, -6.61, 47.82], [-9.49, 3.11, 44.65], [-2.9, 10.3, 43.3], [-1.43, 2.69, 40.52], [-9.52, 3.14, 39.21], [-4.36, 0.15, 61.93], [-6.56, -0.27, 60.58], [-6.56, -0.27, 57.81], [-5.82, 7.76, 56.46], [-6.56, -0.27, 53.29], [-5.09, -1.96, 51.94], [-5.09, -1.96, 49.17], [-6.55, -0.27, 47.82], [-5.09, -1.96, 44.65], [-7.29, -2.38, 43.31], [-8.05, 1.42, 40.53], [-5.07, -1.98, 39.17], [-5.09, 3.96, 61.93], [-7.29, 3.53, 60.58], [-7.29, 3.54, 57.81], [-4.36, 0.15, 56.46], [-7.29, 3.53, 53.29], [-5.83, 1.84, 51.94], [-5.82, 1.85, 49.17], [-7.29, 3.54, 47.82], [-5.83, 1.84, 44.65], [-8.02, 1.42, 43.31], [-8.76, 5.23, 40.57], [-5.86, 1.82, 39.17], [-5.83, 7.76, 61.93], [-5.83, -4.08, 60.58], [-5.82, -4.07, 57.81], [-5.09, 3.96, 56.46], [-5.83, -4.08, 53.29], [-6.56, 5.65, 51.94], [-6.56, 5.65, 49.17], [-5.82, -4.07, 47.82], [-6.56, 5.65, 44.65], [-8.76, 5.23, 43.33], [-7.27, -2.35, 40.53], [-6.56, 5.61, 39.23], [-1.43, 2.69, 61.93], [-3.63, 2.27, 60.58], [-3.63, 2.27, 57.81], [-2.89, 10.3, 56.46], [-3.63, 2.27, 53.29], [-2.17, 0.57, 51.94], [-2.16, 0.58, 49.17], [-3.63, 2.27, 47.82], [-2.17, 0.57, 44.65], [-4.36, 0.15, 43.3], [-5.07, 3.91, 40.53], [-2.17, 0.59, 39.16], [-2.17, 6.49, 61.93], [-4.36, 6.07, 60.58], [-4.36, 6.07, 57.81], [-1.43, 2.69, 56.46], [-4.36, 6.07, 53.29], [-2.9, 4.38, 51.94], [-2.89, 4.38, 49.17], [-4.36, 6.07, 47.82], [-2.9, 4.38, 44.65], [-5.09, 3.95, 43.31], [-5.82, 7.74, 40.53], [-2.9, 4.36, 39.15], [-2.9, 10.3, 61.93], [-2.9, -1.54, 60.58], [-2.89, -1.54, 57.81], [-2.16, 6.5, 56.46], [-2.9, -1.54, 53.29], [-3.63, 8.18, 51.94], [-3.63, 8.19, 49.17], [-2.89, -1.54, 47.82], [-3.63, 8.18, 44.65], [-5.82, 7.76, 43.31], [-4.36, 0.15, 40.51], [-3.64, 8.17, 39.15]], "relaxed_positions_A": [[-6.58, -3.8, 7.19], [-4.39, -2.53, 8.89], [-6.59, -1.26, 10.96], [-6.59, -3.8, 12.99], [-4.39, -2.54, 14.71], [-6.59, -1.27, 17.73], [-4.39, 0.0, 19.45], [-4.39, -2.54, 21.48], [-6.59, -1.27, 23.52], [-4.39, 0.0, 25.24], [-4.39, -2.54, 28.25], [-6.59, -1.27, 29.97], [-6.6, -3.81, 32.02], [-4.41, -2.52, 34.05], [-6.6, -1.26, 35.78], [-8.78, 0.0, 7.19], [-6.58, 1.27, 8.89], [-8.78, 2.54, 10.96], [-8.79, 0.0, 12.99], [-6.59, 1.27, 14.71], [-8.79, 2.54, 17.73], [-6.59, 3.8, 19.45], [-6.59, 1.27, 21.48], [-8.79, 2.54, 23.52], [-6.59, 3.8, 25.24], [-6.59, 1.27, 28.25], [-8.79, 2.54, 29.97], [-8.79, -0.01, 32.02], [-6.58, 1.26, 34.06], [-8.76, 2.52, 35.76], [-4.39, 0.0, 7.19], [-2.19, 1.27, 8.89], [-4.39, 2.54, 10.96], [-4.39, 0.0, 12.99], [-2.2, 1.27, 14.71], [-4.39, 2.54, 17.73], [-2.2, 3.8, 19.45], [-2.2, 1.27, 21.48], [-4.39, 2.54, 23.52], [-2.2, 3.8, 25.24], [-2.2, 1.27, 28.25], [-4.39, 2.54, 29.97], [-4.4, 0.0, 31.98], [-2.22, 1.25, 34.06], [-4.38, 2.54, 35.78], [-6.58, 3.81, 7.19], [-4.39, 5.08, 8.89], [-6.59, 6.34, 10.96], [-6.59, 3.8, 12.99], [-4.39, 5.07, 14.71], [-6.59, 6.34, 17.73], [-4.39, 7.61, 19.45], [-4.39, 5.07, 21.48], [-6.59, 6.34, 23.52], [-4.39, 7.61, 25.24], [-4.39, 5.07, 28.25], [-6.59, 6.34, 29.97], [-6.59, 3.81, 32.02], [-4.39, 5.07, 34.08], [-6.6, 6.38, 35.75], [-10.98, 3.81, 7.19], [-8.78, 5.08, 8.89], [-8.78, -5.07, 10.96], [-8.79, -7.61, 12.99], [-8.79, 5.07, 14.71], [-8.79, -5.07, 17.73], [-6.59, -3.8, 19.45], [-8.79, 5.07, 21.48], [-8.79, -5.07, 23.52], [-6.59, -3.8, 25.24], [-8.79, 5.07, 28.25], [-8.79, -5.07, 29.97], [-2.2, 11.41, 32.01], [-8.8, 5.07, 34.05], [-8.82, -5.1, 35.76], [-2.19, 3.81, 7.19], [-8.78, -2.53, 8.89], [-2.19, 6.34, 10.96], [-2.2, 3.8, 12.99], [-8.79, -2.54, 14.71], [-2.2, 6.34, 17.73], [-8.79, 0.0, 19.45], [-8.79, -2.54, 21.48], [-2.2, 6.34, 23.52], [-8.79, 0.0, 25.24], [-8.79, -2.54, 28.25], [-2.2, 6.34, 29.97], [-2.21, 3.81, 32.02], [-8.8, -2.54, 34.08], [-2.2, 6.34, 35.8], [-4.39, 7.61, 7.19], [-2.19, 8.88, 8.89], [-2.19, -1.26, 10.96], [-4.39, 7.61, 12.99], [-2.2, 8.88, 14.71], [-2.2, -1.27, 17.73], [0.0, 0.0, 19.45], [-2.2, 8.88, 21.48], [-2.2, -1.27, 23.52], [0.0, 0.0, 25.24], [-2.2, 8.88, 28.25], [-2.2, -1.27, 29.97], [-4.39, 7.61, 32.02], [-2.2, 8.86, 34.08], [-2.2, -1.27, 35.78], [-7.29, -2.39, 61.93], [-9.49, -2.81, 60.58], [-9.48, -2.8, 57.81], [-8.75, 5.23, 56.46], [-9.49, -2.81, 53.29], [-8.02, -4.5, 51.94], [-8.02, -4.5, 49.17], [-9.48, -2.8, 47.82], [-8.02, -4.5, 44.65], [-1.43, 2.69, 43.3], [-2.17, 6.48, 40.5], [-7.99, -4.48, 39.21], [-8.02, 1.42, 61.93], [-10.22, 1.0, 60.58], [-10.22, 1.0, 57.81], [-7.29, -2.38, 56.46], [-10.22, 1.0, 53.29], [-8.76, -0.69, 51.94], [-8.75, -0.69, 49.17], [-10.22, 1.0, 47.82], [-8.76, -0.69, 44.65], [-2.16, 6.49, 43.3], [-2.94, 10.29, 40.53], [-8.76, -0.69, 39.15], [-8.75, 5.22, 61.93], [-8.76, -6.61, 60.58], [-8.75, -6.61, 57.81], [-8.02, 1.42, 56.46], [-8.76, -6.61, 53.29], [-9.49, 3.11, 51.94], [-9.48, 3.11, 49.17], [-8.75, -6.61, 47.82], [-9.49, 3.11, 44.65], [-2.9, 10.3, 43.3], [-1.43, 2.69, 40.52], [-9.52, 3.14, 39.21], [-4.36, 0.15, 61.93], [-6.56, -0.27, 60.58], [-6.56, -0.27, 57.81], [-5.82, 7.76, 56.46], [-6.56, -0.27, 53.29], [-5.09, -1.96, 51.94], [-5.09, -1.96, 49.17], [-6.55, -0.27, 47.82], [-5.09, -1.96, 44.65], [-7.29, -2.38, 43.31], [-8.05, 1.42, 40.53], [-5.07, -1.98, 39.17], [-5.09, 3.96, 61.93], [-7.29, 3.53, 60.58], [-7.29, 3.54, 57.81], [-4.36, 0.15, 56.46], [-7.29, 3.53, 53.29], [-5.83, 1.84, 51.94], [-5.82, 1.85, 49.17], [-7.29, 3.54, 47.82], [-5.83, 1.84, 44.65], [-8.02, 1.42, 43.31], [-8.76, 5.23, 40.57], [-5.86, 1.82, 39.17], [-5.83, 7.76, 61.93], [-5.83, -4.08, 60.58], [-5.82, -4.07, 57.81], [-5.09, 3.96, 56.46], [-5.83, -4.08, 53.29], [-6.56, 5.65, 51.94], [-6.56, 5.65, 49.17], [-5.82, -4.07, 47.82], [-6.56, 5.65, 44.65], [-8.76, 5.23, 43.33], [-7.27, -2.35, 40.53], [-6.56, 5.61, 39.23], [-1.43, 2.69, 61.93], [-3.63, 2.27, 60.58], [-3.63, 2.27, 57.81], [-2.89, 10.3, 56.46], [-3.63, 2.27, 53.29], [-2.17, 0.57, 51.94], [-2.16, 0.58, 49.17], [-3.63, 2.27, 47.82], [-2.17, 0.57, 44.65], [-4.36, 0.15, 43.3], [-5.07, 3.91, 40.53], [-2.17, 0.59, 39.16], [-2.17, 6.49, 61.93], [-4.36, 6.07, 60.58], [-4.36, 6.07, 57.81], [-1.43, 2.69, 56.46], [-4.36, 6.07, 53.29], [-2.9, 4.38, 51.94], [-2.89, 4.38, 49.17], [-4.36, 6.07, 47.82], [-2.9, 4.38, 44.65], [-5.09, 3.95, 43.31], [-5.82, 7.74, 40.53], [-2.9, 4.36, 39.15], [-2.9, 10.3, 61.93], [-2.9, -1.54, 60.58], [-2.89, -1.54, 57.81], [-2.16, 6.5, 56.46], [-2.9, -1.54, 53.29], [-3.63, 8.18, 51.94], [-3.63, 8.19, 49.17], [-2.89, -1.54, 47.82], [-3.63, 8.18, 44.65], [-5.82, 7.76, 43.31], [-4.36, 0.15, 40.51], [-3.64, 8.17, 39.15]], "largest_force_eV_per_A": 0.06}, "notes_on_the_results": {"warnings": ["Spin–orbit coupling may close or invert Bi₂Te₃'s gap, so its edges may be out by a few tenths of an eV.", "The comparison with measurements had no search of the whole zone, and took every spin–orbit shift from r²SCAN, so it doesn't test how the edges of Bi₂Te₃ are found here."]}, "run_times": ["structure search with the learned potential PET-MAD and D3 (213 atoms): 151 s on 16 vCPUs (AMD EPYC).", "r²SCAN+rVV10 potentials and edges of a bulk crystal in our DFT code, 2 runs (4 to 5 atoms): 7 to 8 s each on 16 vCPUs (AMD EPYC, Intel Xeon).", "HSE06 band edges of a bulk crystal in our DFT code, 2 runs (4 to 5 atoms): 10 to 13 s each on 16 vCPUs (AMD EPYC).", "r²SCAN+rVV10 relaxation of a slab in our DFT code, 3 runs (105 to 213 atoms): 43 to 651 s each on 16 vCPUs (AMD EPYC).", "r²SCAN+rVV10 single point of a slab in our DFT code, 3 runs (105 to 213 atoms): 77 to 423 s each on 16 vCPUs (AMD EPYC).", "HSE06 band edges of Bi₂Te₃, at listed points and over the zone, in our DFT code (5 atoms): 14 s on 16 vCPUs (AMD EPYC).", "HSE06 band edges of Bi₂Te₃ over the zone, without and with spin–orbit coupling, each started from r²SCAN, in our DFT code (5 atoms): 174 s on 16 vCPUs (Intel Xeon).", "HSE06 band edges of InSe, at listed points and over the zone, in our DFT code (4 atoms): 20 s on 16 vCPUs (AMD EPYC)."]}